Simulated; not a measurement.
{"film": "amorphous Ga–Zn oxide (Ga:Zn = 1:2)", "defect": "one added O", "series": "Added O atoms in amorphous Ga–Zn oxide (Ga:Zn = 1:2), from site to site", "method": "Plane-wave PAW DFT in our DFT code, at the one k-point (¼, ¼, ¼) and at the film's own fixed lattice. r²SCAN found the structures, with the middle of a smooth cutoff at 330 eV in the searches and then at 540 eV. HSE06, DD-PBE0 and HISS are single points at those structures, at 510 eV. DD-PBE0 has 1/ε∞ = 0.302 of exact exchange, by the film's calculated ε∞, and HISS is a double range-separated hybrid. An even number of electrons was relaxed without spin, and then tested for a lower magnetic state in r²SCAN, but in the hybrids only at a peroxide's saddles with a narrow gap. \"HSE06, relaxed\" is no single point, but has each structure converged again in HSE06. At each charge DFT relaxed starting structures about the site. Where a first round of those gave a form of the wanted sort, with an even number of electrons, a learned potential proposed more. The lowest form of that sort was taken, which needn't be the lowest in the cell. Where hops were searched, it then settled, step by step, into any lower minimum that it reaches with its charge kept, either over less than 0.2 eV or, if that minimum is no hop away, by a way no higher than its lowest hop. The film wasn't annealed about it. At −2 the added O is an oxide ion like the rest, and is taken to be the one that is left over when all O are matched to the perfect film's sites by the least movement. At 0 two O are bonded, as a peroxide. The first starts lay within about 3.5 Å of the chosen O, and were followed wherever they relaxed to. The charge −1, which has one hole within 4.2 Å of the added O, was searched from their forms. A single hole counts as trapped if two atoms have at least 0.45 of its spin in r²SCAN, by Hirshfeld's moments. r²SCAN tends to spread a hole, and to distort the film too little about it. It may find none where a hybrid would, and the hybrids' single points may bind one too weakly. That, or a missed form, would make the correlation energy U too low. So a hole was also relaxed in HSE06 directly, with the metals pushed back from one O near the defect, and the spin set there. It began from r²SCAN's lowest minimum, or from the form with no hole, and r²SCAN's starts may include its result. In \"HSE06, relaxed\", levels and comparisons between sites take the lower of the two forms, unless that hole went over 4.2 Å away. Where it's over 0.1 eV the lower, those comparisons leave out the other methods' values that involve this charge, as a film's means always do. They leave out those values in every method where HSE06's hole didn't stay at the defect, and r²SCAN's lies over 0.2 eV above one that spread or went elsewhere. A hop moves the defect by over 1.5 Å, or changes which anions are bonded to each other. It keeps its charge all the way, and in r²SCAN has a barrier back of at least 0.15 eV. Ways on which the charge leaves for a band weren't aimed at, and don't count. An oxide ion often moves by pushing on the next, so any O within 3 Å of it may make that move. But where the spare's own place moves no more than 1.5 Å, it's called a rearrangement, and isn't ranked among the ion's hops. A peroxide's paths were searched without spin, so a lower one on which its two holes part would be missed. A hop's barrier is r²SCAN's highest saddle over the start, with no zero-point energy or correction for images. Where it has several, those within 0.1 eV of that one were tested too, and some lower ones, as where its prefactor is large. So was every saddle at which a peroxide's bond is over 1.6 Å long, or shared with a third O, as the hybrids raise those. Its rate adds the waiting time over any of them that lengthens the wait by a quarter or more in some method. An untested one may still be the slowest. A rate is along that one way, and counts no time in any minimum but the start. A hop's end may fall further. A single hop may be undone, so these aren't the activation energies of diffusion. Climbing-image nudged elastic bands (NEBs) ran towards the likeliest neighbouring minima. A saddle was sought at each hump, and any that converged was relaxed down both sides, until saddles, or NEBs with no hump, joined the two ends, or a few rounds had run. The lowest hops found are given, with each sort of end in turn. Rates are from harmonic transition-state theory with quantum modes and no thermal expansion, times Skodje and Truhlar's tunnelling factor for a parabolic barrier. A prefactor is one saddle's rate divided by exp(−barrier/kT), so it includes the zero-point energy, which the barrier leaves out. Every method's rate has r²SCAN's prefactor, in which any other mode within 15 cm⁻¹ of zero counts as 15. The modes are the whole cell's, at the lower cutoff. Structures and charges are r²SCAN's. A way that was still unjoined after a few rounds of NEBs was dropped, unless those put it under every joined hop, in which case more were run. In, Ga and Zn count as bonded to O, F or N within 2.65, 2.35 and 2.5 Å, and to Cl within 0.35 more. Two anions are bonded within 2.1 Å, or 2.3 with Cl. A metal's count of O leaves out an added O₂. Its bond to O is broken or made if it passes that length by 0.15 Å on both sides.", "film's_making": "The film is modelled by 7 cubic, periodic and stoichiometric cells of 156 atoms, with no surface and no hydrogen of their own. A learned potential cooled each from a melt, at 30 K/ps from 1,900 to 700 K, at no pressure. Most compositions were cooled more slowly, but those like this one then tend to crystallise. 1 more of this film's cells was dropped for beginning to crystallise. r²SCAN relaxed the cells to zero pressure, though a cube keeps a shear stress of about 1 GPa, and aged them: it put a vacancy (neutral, and +2) or a proton at each O, or a hydride beside each metal atom, relaxed, undid that and relaxed again, and kept any form that was over 0.04 eV lower with no O–O or metal–metal bond. A wider search can still find lower ones. A sputtered or ALD film isn't made so, and its structure may differ.", "known_errors": "At 14 sites of seven such defects in two compositions, r²SCAN's search was repeated with about twice the starts and paths. Two, of F and Cl in an O's place, found lower starts and hadn't ended. Of the others' 14 lowest barriers, eight stayed within 0.05 eV, and six fell, by 3 to 23%, so a lower hop is often missed. Converged again in cells four times as large, in r²SCAN at the lower cutoff, 13 barriers moved by 0.06 eV (root mean square; 4% of their mean), and one of them by about 20%. Another, which moves 26 atoms, didn't converge there. At the same structures, 94 r²SCAN barriers, none of them O₂'s, differed in VASP by 0.05 eV (root mean square; 4% of their mean), and the oxide ion's by 9%. Against the RPA at the same structures, 131 barriers of F, Cl, N₂ and the oxide ion differed by 8% in r²SCAN, 4% in HSE06, 5% in DD-PBE0 and 14% in HISS (root mean squares, over their mean of 1.3 eV). But 31 of a peroxide were on average 5% under the RPA's in r²SCAN, and 28% over it in HSE06, 33% in DD-PBE0 and 55% in HISS. These defects' prefactors weren't tested, and nor was the harmonic approximation.", "lab_check": "We know of no measured barrier or rate that is surely this defect's, so these values are unchecked.", "cell": {"atoms": "Ga24 Zn48 O84", "side_Å": 12.62, "film's_density_g/cm³": 5.14}, "site": "cell 7, site 107, an O that was chosen at random, apart from its cell's others", "charges": [{"charge": "−2", "start": {"it_is": "an oxide ion", "its_anions": [{"atom": "O", "its_metals_(and_how_many_O_each_has)": "Zn at 1.92 Å (4 O), Zn at 1.95 Å (4 O), Zn at 2.02 Å (5 O), Zn at 2.09 Å (5 O)", "Bader_charge_e": -1.3}]}, "search": "68 relaxations at neighbouring places, 68 NEBs and 67 saddles, some of which may be the same", "hops": [{"hop": "the spare oxide ion moves on", "the_spare's_place_moves,_whichever_O_takes_it,_by_Å": 3.55, "saddles_on_the_way": 6, "film's_change": {"furthest_move": "Zn by 2.14 Å", "move_over_0.5_Å": "9 Zn, 10 O and 1 Ga", "bonds_broken": "3 Ga–O and 10 Zn–O", "bonds_made": "3 Ga–O and 9 Zn–O"}, "saddle": {"its_unstable_mode_moves_most": "O", "moving_O's_metals": "Zn at 1.93 Å (4 O), Zn at 2.04 Å (5 O), Ga at 2.15 Å (5 O), Zn at 2.18 Å (4 O)", "atoms_within_3.5_Å_of_the_moving_O_xyz": "O 0.00 0.00 0.00; Zn 1.25 0.90 -1.16; Zn 1.14 -0.21 1.68; Ga 0.72 -1.99 -0.41; Zn -1.51 1.55 0.26; O 0.62 -2.15 1.56; O 2.35 1.10 0.91; O 0.40 -1.67 -2.23; O -0.24 1.43 -2.44; O -2.83 0.64 -0.86; O -2.34 -1.27 1.57; O 0.18 0.86 3.07; Ga -1.97 0.77 -2.52; Zn -1.61 -0.11 2.87; Ga -3.25 -0.90 0.05; Zn -1.27 -2.84 1.35; O -0.65 -3.32 -0.50", "imaginary_wavenumber_cm⁻¹": 74}, "end": {"it_is": "an oxide ion", "its_anions": [{"atom": "O", "its_metals_(and_how_many_O_each_has)": "Zn at 1.87 Å (4 O), Zn at 1.87 Å (3 O), Zn at 1.95 Å (4 O)", "Bader_charge_e": -1.28}]}, "end_over_the_start_eV": {"r²SCAN": 0.51, "HSE06": 0.58, "DD-PBE0": 0.61, "HISS": 0.65, "HSE06, relaxed": 0.57}, "barrier_eV": {"r²SCAN": 1.02, "HSE06": 1.09, "DD-PBE0": 1.16, "HISS": 1.33, "HSE06, relaxed": 1.09}, "barrier's_range_across_methods": {"eV": 0.3, "percent_of_their_mean": 27}, "zero-point_change_eV": -0.09, "rates": {"100 °C": {"prefactor_THz": 66.0, "log10_of_the_rate_per_second": {"r²SCAN": 0.0, "HSE06": -0.9, "DD-PBE0": -1.9, "HISS": -4.1, "HSE06, relaxed": -0.9}, "range_in_decades": 4.1}, "250 °C": {"prefactor_THz": 45.0, "log10_of_the_rate_per_second": {"r²SCAN": 3.8, "HSE06": 3.2, "DD-PBE0": 2.5, "HISS": 0.9, "HSE06, relaxed": 3.1}, "range_in_decades": 2.9}, "400 °C": {"prefactor_THz": 38.0, "log10_of_the_rate_per_second": {"r²SCAN": 5.9, "HSE06": 5.4, "DD-PBE0": 4.9, "HISS": 3.6, "HSE06, relaxed": 5.4}, "range_in_decades": 2.3}}, "notes": ["Much of the cell rearranges on the way, so its barrier and prefactor may depend strongly on the cell's size."]}, {"hop": "the spare oxide ion moves on", "the_spare's_place_moves,_whichever_O_takes_it,_by_Å": 4.68, "saddles_on_the_way": 2, "film's_change": {"furthest_move": "O by 1.85 Å", "move_over_0.5_Å": "4 O, 5 Zn and 1 Ga", "bonds_broken": "2 Ga–O and 7 Zn–O", "bonds_made": "3 Ga–O and 5 Zn–O"}, "saddle": {"its_unstable_mode_moves_most": "Ga", "moving_O's_metals": "Zn at 1.93 Å (5 O), Zn at 1.98 Å (4 O), Ga at 2.09 Å (5 O), Ga at 2.30 Å (5 O)", "atoms_within_3.5_Å_of_the_moving_O_xyz": "O 0.00 0.00 0.00; Zn 1.67 -0.96 -0.14; Zn -1.01 0.30 -1.67; Ga 0.61 2.00 -0.06; Ga -0.65 -1.79 1.29; O 2.33 1.29 -0.62; O -0.66 2.30 -1.43; O 0.90 -2.58 0.77; Zn -0.90 0.91 2.54; O 0.32 2.22 1.77; O -2.46 0.57 1.48; O -1.94 -2.32 0.19; O -0.14 -0.94 2.92; O -0.02 -0.34 -3.24; O 2.80 -0.48 1.65; O -2.92 0.35 -1.64", "imaginary_wavenumber_cm⁻¹": 88}, "end": {"it_is": "an oxide ion", "its_anions": [{"atom": "O", "its_metals_(and_how_many_O_each_has)": "Ga at 1.86 Å (4 O), Zn at 1.90 Å (4 O), Zn at 1.92 Å (4 O)", "Bader_charge_e": -1.31}]}, "end_over_the_start_eV": {"r²SCAN": 0.78, "HSE06": 0.83, "DD-PBE0": 0.83, "HISS": 0.81, "HSE06, relaxed": 0.83}, "barrier_eV": {"r²SCAN": 1.35, "HSE06": 1.43, "DD-PBE0": 1.49, "HISS": 1.62, "HSE06, relaxed": 1.43}, "barrier's_range_across_methods": {"eV": 0.27, "percent_of_their_mean": 19}, "zero-point_change_eV": -0.06, "other_saddles_that_slow_it": [{"over_r²SCAN's_highest_eV": {"r²SCAN": -0.06, "HSE06": -0.12, "DD-PBE0": -0.17, "HISS": -0.25}, "imaginary_wavenumber_cm⁻¹": 51, "zero-point_change_eV": 0.0, "prefactor_THz": {"100 °C": 2.1, "250 °C": 2.3, "400 °C": 2.3}}], "rates": {"100 °C": {"prefactor_THz": 54.0, "log10_of_the_rate_per_second": {"r²SCAN": -5.2, "HSE06": -5.8, "DD-PBE0": -6.5, "HISS": -8.2, "HSE06, relaxed": -5.9}, "range_in_decades": 3.0}, "250 °C": {"prefactor_THz": 46.0, "log10_of_the_rate_per_second": {"r²SCAN": -0.1, "HSE06": -0.5, "DD-PBE0": -0.9, "HISS": -2.0, "HSE06, relaxed": -0.5}, "range_in_decades": 1.8}, "400 °C": {"prefactor_THz": 42.0, "log10_of_the_rate_per_second": {"r²SCAN": 2.7, "HSE06": 2.4, "DD-PBE0": 2.1, "HISS": 1.4, "HSE06, relaxed": 2.4}, "range_in_decades": 1.2}}, "notes": ["Its rates count the other saddle given too, while the barrier and the prefactor beside them are those of r²SCAN's highest alone. A height over it is from single points at both saddles, as the search left them, with spin tested only at a narrow gap. Relaxed HSE06 takes HSE06's."]}], "barriers_of_the_other_hops_that_were_found,_in_r²SCAN_at_the_lower_cutoff_eV": [1.71, 1.84, 1.97, 2.06, 2.28], "notes": ["While its hops were searched, it settled 0.30 eV under the first search's lowest form, in r²SCAN, and they start from there."]}, {"charge": "0", "start": {"it_is": "a peroxide ion", "bonds": ["O–O at 1.488 Å"], "its_anions": [{"atom": "O", "its_metals_(and_how_many_O_each_has)": "Ga at 1.94 Å (5 O), Ga at 1.94 Å (4 O)", "Bader_charge_e": -0.78}, {"atom": "O", "its_metals_(and_how_many_O_each_has)": "Zn at 2.05 Å (5 O), Zn at 2.06 Å (4 O)", "Bader_charge_e": -0.65}]}, "search": "36 relaxations at neighbouring places, 12 NEBs and 15 saddles, some of which may be the same", "hops": [{"hop": "the O–O bond passes to another pair of O", "saddles_on_the_way": 2, "film's_change": {"furthest_move": "O by 2.37 Å", "move_over_0.5_Å": "4 O and 1 Zn", "bonds_broken": "3 Zn–O", "bonds_made": "1 Ga–O and 1 Zn–O"}, "saddle": {"its_unstable_mode_moves_most": "O", "bonds": ["O–O at 1.943 Å", "O–O at 1.893 Å"], "its_anions": [{"atom": "O", "its_metals_(and_how_many_O_each_has)": "Zn at 1.90 Å (4 O), Zn at 1.96 Å (4 O), Zn at 1.99 Å (4 O)", "Bader_charge_e": -1.04}, {"atom": "O", "its_metals_(and_how_many_O_each_has)": "Ga at 1.87 Å (4 O), Ga at 1.88 Å (4 O), Zn at 2.35 Å (5 O)", "Bader_charge_e": -1.06}, {"atom": "O", "its_metals_(and_how_many_O_each_has)": "Zn at 2.02 Å (4 O), Zn at 2.04 Å (4 O)", "Bader_charge_e": -0.61}], "moving_O's_metals": "Zn at 2.02 Å (4 O), Zn at 2.04 Å (4 O)", "atoms_within_3.5_Å_of_the_moving_O_xyz": "O 0.00 0.00 0.00; O -0.27 -0.63 1.76; O 0.00 0.39 -1.90; Zn -0.24 2.00 0.04; Zn 1.94 -0.58 0.17; Ga -1.68 0.49 2.24; Zn -1.14 -1.04 -2.42; O -0.98 2.20 1.91; O 2.88 0.76 -0.79; Zn 1.82 0.94 -2.34; O -3.04 0.47 0.99; O 1.39 2.86 0.84; O -2.21 -2.19 -1.15; O 2.40 -2.09 -0.94; Ga 1.09 -0.77 3.07; O 2.60 -1.03 2.04", "imaginary_wavenumber_cm⁻¹": 317}, "end": {"it_is": "a peroxide ion", "bonds": ["O–O at 1.496 Å"], "its_anions": [{"atom": "O", "its_metals_(and_how_many_O_each_has)": "Zn at 1.93 Å (4 O), Zn at 2.04 Å (4 O), Zn at 2.04 Å (4 O)", "Bader_charge_e": -0.75}, {"atom": "O", "its_metals_(and_how_many_O_each_has)": "Zn at 1.99 Å (4 O), Zn at 2.13 Å (5 O)", "Bader_charge_e": -0.66}]}, "end_over_the_start_eV": {"r²SCAN": -0.08, "HSE06": -0.09, "DD-PBE0": -0.1, "HISS": -0.12, "HSE06, relaxed": -0.08}, "barrier_eV": {"r²SCAN": 0.57, "HSE06": 0.9, "DD-PBE0": 0.99, "HISS": 1.11, "HSE06, relaxed": 0.9}, "barrier's_range_across_methods": {"eV": 0.54, "percent_of_their_mean": 60}, "zero-point_change_eV": 0.0, "rates": {"100 °C": {"prefactor_THz": 1.0, "log10_of_the_rate_per_second": {"r²SCAN": 4.3, "HSE06": -0.1, "DD-PBE0": -1.3, "HISS": -3.0, "HSE06, relaxed": -0.1}, "range_in_decades": 7.2}, "250 °C": {"prefactor_THz": 0.99, "log10_of_the_rate_per_second": {"r²SCAN": 6.5, "HSE06": 3.3, "DD-PBE0": 2.5, "HISS": 1.3, "HSE06, relaxed": 3.4}, "range_in_decades": 5.2}, "400 °C": {"prefactor_THz": 0.98, "log10_of_the_rate_per_second": {"r²SCAN": 7.7, "HSE06": 5.3, "DD-PBE0": 4.6, "HISS": 3.7, "HSE06, relaxed": 5.3}, "range_in_decades": 4.0}}}], "barriers_of_the_other_hops_that_were_found,_in_r²SCAN_at_the_lower_cutoff_eV": [0.87, 0.9, 1.1, 1.31, 1.75, 1.95, 2.2], "notes": ["r²SCAN's search also met a minimum 0.50 eV under the start, with the defect 3.0 Å away and 5 of the atoms moved by over 0.5 Å.", "In r²SCAN, HSE06, DD-PBE0, HISS and relaxed HSE06, another charge's lowest form lies under the top of every hop that was found, so it may sooner change its charge in a film that has free electrons. Doing so in place may take more."]}], "note_on_the_runs": "A run of rough relaxations has up to four, with the time of all and the steps of the longest.", "run_times": ["rough r²SCAN relaxations of a search, in our DFT code, 28 runs (157 atoms): 186 to 2,462 s each on 4 vCPUs (AMD EPYC, AMD EPYC 9755, Intel Xeon).", "rough r²SCAN bands, with their saddles and descents, in our DFT code, 80 runs (157 atoms): 105 to 3,735 s each on 4 vCPUs (AMD EPYC, AMD EPYC 9755, Intel Xeon).", "r²SCAN saddle search and single point, in our DFT code, 3 runs (157 atoms): 252 to 343 s each on 8 vCPUs (Intel Xeon).", "single points in HSE06, DD-PBE0, HISS, with the search for lower states, in our DFT code, 6 runs (157 atoms): 39 to 74 s each on one H100.", "HSE06 saddle search and single point, in our DFT code, 3 runs (157 atoms): 25 to 29 s each on one H100.", "r²SCAN relaxation and single point, in our DFT code, 3 runs (157 atoms): 193 to 229 s each on 8 vCPUs (AMD EPYC, AMD EPYC 9755, Intel Xeon).", "HSE06 relaxation and single point, in our DFT code, 3 runs (157 atoms): 22 to 29 s each on one H100.", "the whole cell's rough r²SCAN force constants, by finite differences, in our DFT code, 7 runs (157 atoms): 142 to 178 s each on one H100.", "single points in r²SCAN, HSE06, DD-PBE0, HISS, with the search for lower states, in our DFT code, 4 runs (157 atoms): 37 to 45 s each on one H100."]}